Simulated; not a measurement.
{"material": "F-43m AlAs(110) on Pm-3m K₃OI(100)", "family": "junctions of semiconductors and insulators", "design": {"substrate": "K3OI", "film": "AlAs", "fit": 1}, "method": "One abrupt interface between two stoichiometric slabs in vacuum, at 0 K, with the film strained to the substrate. Indices are on the axes of each space group's standard setting. Each crystal was relaxed beforehand in r²SCAN+rVV10 in VASP. The learned potential PET-MAD ranked its faces and endings, and with D3 chose the arrangement, and but for magnetic metals and some other magnets set the film's thinning and inner displacements and each slab's far face, which DFT holds as they are. r²SCAN+rVV10 in our DFT code (PAW, 480 eV, dipole correction) relaxed up to 6 Å on each side of the interface, and the same atoms of each slab alone, for up to three pairs of endings. The values are those of the pair with the highest work of separation less the cost of its two cuts, which is the potential's less what the bare slabs gain in DFT. Band edges are those of the unstrained bulk crystals in HSE06, plus any spin–orbit shift from r²SCAN in VASP, lined up by the atoms' potentials in each slab's middle, and followed to the interface along any field there.", "check_against_measurements": {"summary": "The valence offsets were compared with published measurements on 103 pairs, whatever face was measured, and the conduction offsets on 40, many of them derived from measured gaps. They were 0.91 and 0.93 eV off (root mean square). Half of the valence offsets were within 0.38 eV, but 19 missed by over 1 eV, and the worst by 3.9 eV. Sorted afterwards, those with a face that is said to be made neutral by a partly filled plane, or with a warning of a field, did no better than predicting no change, and those with a gap of over 6 eV were about 1.2 eV off. The work and the dipole are unchecked. About a fifth of the library was added after this comparison: most of its magnets, ordered alloys and semimetals, every crystal of over 24 atoms, and those with Pr, Nd or a noble gas.", "properties": {"valence offset": {"bar": "missed, with a mean error in a change of 0.92 eV, against a bar of 0.35 and 1.76 for predicting no change", "least_change_taken_as_resolved": "0.95 eV"}, "conduction offset": {"bar": "missed, with a mean error in a change of 0.70 eV, against a bar of 0.35 and 1.42 for predicting no change", "least_change_taken_as_resolved": "0.95 eV"}}}, "known_limit": "Our DFT code often warns that a k-mesh, which is shifted off Γ, lacks the crystal's symmetry. For 107 bulk crystals with that warning, the HSE06 gaps were within 0.1 eV of VASP's. Its effect on the slabs is untested.", "warnings": ["Nothing tests how far the two crystals would react in time, or whether this interface could be grown. Other faces, endings or oxygen contents can give very different values."], "caution": "Some of these results are doubtful; see the notes after them.", "substrate": {"formula": "K3OI", "space_group": "Pm-3m", "lattice_lengths_A": [5.258, 5.258, 5.258], "face": "(100)", "cells_in_the_ending": 1, "outer_planes_before_relaxing": "K₂O, KI at 2.6 Å", "on_the_relaxed_bare_face": "each element's outermost atom lies at a depth of 0.0 Å for K, 0.2 Å for O and 2.7 Å for I", "hse06_gap_eV": 2.36, "r2scan_rvv10_gap_without_spin_orbit_coupling_eV": 1.57, "spin_orbit_coupling_included": true, "bare_ionisation_energy_eV": 3.17, "bare_electron_affinity_eV": 0.82}, "film": {"formula": "AlAs", "space_group": "F-43m", "lattice_lengths_A": [5.667, 5.667, 5.667], "face": "(110)", "cells_in_the_ending": 1, "outer_planes_before_relaxing": "AlAs, AlAs at 2.0 Å", "on_the_relaxed_bare_face": "each element's outermost atom lies at a depth of 0.0 Å for As and 0.7 Å for Al", "note": "The lattice lengths are the unstrained crystal's, and the bare levels the strained film's.", "hse06_gap_eV": 1.98, "r2scan_rvv10_gap_without_spin_orbit_coupling_eV": 1.76, "spin_orbit_coupling_included": true, "bare_ionisation_energy_eV": 5.78, "bare_electron_affinity_eV": 3.8}, "fit": "6 cells of AlAs(110) on 5 of K₃OI(100), with [1-10] along [012], in 138.2 Å² and 208 atoms; the film is strained by +3.7% and −2.2% in the plane and −0.9% along its normal", "values": {"valence_offset_eV": -0.48, "conduction_offset_eV": -0.85, "work_of_separation_J_per_m2": 1.08, "shortest_distance_across_A": 1.69, "interface_dipole_eV": 2.13, "alignment": "staggered (type II), with the lower conduction edge in AlAs and the higher valence edge in K₃OI"}, "standard_errors": {}, "definitions": {"valence_offset_eV": "The film's valence edge less the substrate's.", "conduction_offset_eV": "The film's conduction edge less the substrate's.", "work_of_separation_J_per_m2": "The energy to part the interface into two relaxed slabs, with the film still strained.", "shortest_distance_across_A": "The shortest distance between an atom of the substrate and one of the film.", "interface_dipole_eV": "How far joining raises the film's levels against the substrate's, from where a common vacuum level puts them."}, "search": ["the learned potential PET-MAD, with D3's dispersion, relaxed 32 placings of 2 pairs of endings, and has a work of separation of 1.14 J/m² for this one", "K₃OI ends, before relaxing and in one cell of its face, in K₂O, KI at 2.6 Å", "AlAs ends, before relaxing and in one cell of its face, in AlAs, AlAs at 2.0 Å"], "other_endings": ["in the same DFT with K₃OI ending in KI, K₂O at 2.6 Å, which ranks 0.89 J/m² behind: valence offset −0.98 eV, conduction offset −1.35 eV, dipole +1.16 eV and work of separation 0.19 J/m², with a bare ionisation energy of 3.64 eV for K₃OI and As–K nearest across (its joined cell's furthest atom, of Al, moved 0.72 Å; less sure, for a field in a slab and next to no gap in the joined cell)"], "bonding": "shortest distance across 1.69 Å (Al–O, the film's atom first); contacts within 1.17 times their covalent radii and 0.7 Å of both atoms' shortest: Al–O 1.4 per nm² at 1.69–1.70 Å, As–K 10.1 per nm² at 3.25–3.67 Å, Al–K 2.2 per nm² at 3.50–3.73 Å", "structure": {"cell_A": [[5.258, 10.516, 0.0], [-10.516, 5.258, 0.0], [0.0, 0.0, 51.2]], "symbols": "K I K K O K I K K O K I K K O K I K K O K I K K O K I K K O K I K K O K I K K O K I K K O K I K K O K I K K O K I K K O K I K K O K I K K O K I K K O K I K K O K I K K O K I K K O K I K K O K I K K O Al As Al As Al As Al As Al As Al As Al As Al As Al As Al As Al As Al As Al As Al As Al As Al As Al As Al As Al As Al As Al As Al As Al As Al As Al As Al As Al As Al As Al As Al As Al As Al As Al As Al As Al As Al As Al As Al As Al As Al As Al As Al As Al As Al As Al As Al As Al As Al As Al As Al As Al As Al As Al As Al As", "substrate_atoms": 100, "positions_from_the_learned_potential_A": [[-2.63, 7.89, 6.77], [-5.26, 5.26, 6.86], [-5.25, 7.89, 9.36], [-2.63, 5.26, 9.36], [-2.62, 7.89, 9.3], [-2.63, 7.89, 11.95], [-5.26, 5.26, 11.95], [-5.26, 7.89, 14.58], [-2.63, 5.26, 14.58], [-2.63, 7.89, 14.58], [-2.63, 7.89, 17.21], [-5.26, 5.26, 17.21], [-5.26, 7.89, 19.84], [-2.63, 5.26, 19.84], [-2.63, 7.89, 19.84], [-2.59, 7.81, 22.35], [-5.23, 5.33, 22.3], [-5.43, 7.37, 25.13], [-2.62, 4.46, 26.73], [-2.31, 8.25, 26.57], [-2.63, 13.15, 6.77], [-5.26, 10.52, 6.86], [-5.25, 13.15, 9.36], [-2.63, 10.52, 9.36], [-2.62, 13.15, 9.3], [-2.63, 13.15, 11.95], [-5.26, 10.52, 11.95], [-5.26, 13.15, 14.58], [-2.63, 10.52, 14.58], [-2.63, 13.15, 14.58], [-2.63, 13.15, 17.21], [-5.26, 10.52, 17.21], [-5.26, 13.15, 19.84], [-2.63, 10.52, 19.84], [-2.63, 13.15, 19.84], [-2.76, 13.29, 22.44], [-5.23, 10.4, 22.55], [-4.83, 12.77, 25.85], [-2.39, 10.57, 25.22], [-2.56, 13.04, 24.84], [-7.88, 7.89, 6.77], [5.25, 10.52, 6.86], [0.01, 2.64, 9.36], [-7.89, 5.26, 9.36], [-7.88, 7.89, 9.3], [-7.89, 7.89, 11.95], [0.0, 0.0, 11.95], [0.0, 2.63, 14.58], [-7.89, 5.26, 14.58], [-7.89, 7.89, 14.58], [-7.89, 7.89, 17.21], [0.0, 0.0, 17.21], [0.0, 2.63, 19.84], [-7.89, 5.26, 19.84], [-7.89, 7.89, 19.84], [-8.0, 7.9, 22.58], [5.12, 10.5, 22.37], [-0.08, 2.33, 25.36], [-8.46, 5.01, 25.55], [-7.95, 7.55, 25.06], [2.63, 7.89, 6.77], [-0.0, 5.26, 6.86], [0.01, 7.89, 9.36], [2.62, 5.26, 9.36], [2.63, 7.89, 9.3], [2.63, 7.89, 11.95], [0.0, 5.26, 11.95], [-0.0, 7.89, 14.58], [2.63, 5.26, 14.58], [2.63, 7.89, 14.58], [2.63, 7.89, 17.21], [0.0, 5.26, 17.21], [-0.0, 7.89, 19.84], [2.63, 5.26, 19.84], [2.63, 7.89, 19.84], [2.72, 7.84, 22.35], [0.05, 5.45, 22.52], [-0.1, 7.41, 25.97], [-7.59, 9.03, 26.93], [-5.61, 15.06, 26.61], [-2.63, 2.63, 6.77], [-0.0, 10.52, 6.86], [-5.25, 2.64, 9.36], [2.62, 10.52, 9.36], [-2.62, 2.63, 9.3], [-2.63, 2.63, 11.95], [0.0, 10.52, 11.95], [-5.26, 2.63, 14.58], [2.63, 10.52, 14.58], [-2.63, 2.63, 14.58], [-2.63, 2.63, 17.21], [0.0, 10.52, 17.21], [-5.26, 2.63, 19.84], [2.63, 10.52, 19.84], [-2.63, 2.63, 19.84], [-2.58, 2.81, 22.52], [0.09, 10.24, 22.6], [-5.35, 2.92, 25.15], [2.62, 10.82, 25.5], [-2.73, 2.76, 24.98], [2.11, 6.34, 43.73], [-5.1, 7.75, 44.43], [-6.25, 8.33, 42.34], [-6.7, 10.74, 42.23], [2.48, 6.15, 40.25], [-4.99, 7.7, 40.29], [-6.27, 8.34, 38.29], [-6.72, 10.75, 38.29], [2.49, 6.14, 36.3], [-4.96, 7.68, 36.3], [-6.27, 8.34, 34.32], [-6.72, 10.75, 34.32], [2.48, 6.16, 32.38], [-4.94, 7.72, 32.35], [-6.23, 8.34, 30.36], [-6.69, 10.76, 30.39], [2.15, 6.49, 28.98], [-5.08, 7.66, 28.35], [-3.15, 8.97, 43.73], [0.16, 5.12, 44.43], [-1.0, 5.7, 42.34], [-1.44, 8.12, 42.23], [-2.78, 8.78, 40.25], [0.27, 5.07, 40.29], [-1.01, 5.71, 38.29], [-1.46, 8.12, 38.29], [-2.76, 8.77, 36.3], [0.3, 5.05, 36.3], [-1.01, 5.71, 34.32], [-1.46, 8.12, 34.32], [-2.72, 8.79, 32.29], [0.29, 5.05, 32.32], [-1.02, 5.79, 30.35], [-1.48, 8.16, 30.23], [-2.84, 8.65, 28.14], [0.26, 5.11, 28.31], [0.35, 2.83, 43.73], [-6.85, 4.24, 44.43], [-8.01, 4.82, 42.34], [-8.46, 7.24, 42.23], [0.73, 2.65, 40.25], [-6.74, 4.19, 40.29], [-8.02, 4.83, 38.29], [-8.47, 7.24, 38.29], [0.74, 2.64, 36.3], [-6.72, 4.18, 36.3], [-8.02, 4.83, 34.32], [-8.47, 7.24, 34.32], [0.73, 2.63, 32.38], [-6.73, 4.19, 32.31], [-8.06, 4.77, 30.29], [-8.42, 7.22, 30.41], [0.29, 2.82, 29.1], [-6.78, 4.15, 28.23], [-4.91, 5.46, 43.73], [-1.59, 1.61, 44.43], [-2.75, 2.2, 42.34], [-3.2, 4.61, 42.23], [-4.53, 5.28, 40.25], [-1.48, 1.56, 40.29], [-2.76, 2.2, 38.29], [-3.21, 4.62, 38.29], [-4.52, 5.27, 36.3], [-1.46, 1.55, 36.3], [-2.76, 2.2, 34.32], [-3.21, 4.62, 34.32], [-4.55, 5.3, 32.4], [-1.46, 1.52, 32.36], [-2.79, 2.19, 30.41], [-3.18, 4.61, 30.45], [-4.99, 5.44, 29.11], [-1.64, 1.71, 28.36], [3.86, 9.85, 43.73], [-3.34, 11.25, 44.43], [-4.5, 11.84, 42.34], [-4.95, 14.25, 42.23], [4.23, 9.66, 40.25], [-3.23, 11.2, 40.29], [-4.52, 11.84, 38.29], [-4.96, 14.26, 38.29], [4.25, 9.65, 36.3], [-3.21, 11.19, 36.3], [-4.52, 11.84, 34.32], [-4.96, 14.26, 34.32], [4.26, 9.62, 32.29], [-3.23, 11.2, 32.32], [-4.48, 11.85, 30.29], [-5.0, 14.26, 30.24], [4.3, 9.85, 28.2], [-3.35, 11.1, 28.27], [-1.4, 12.47, 43.73], [1.92, 8.63, 44.43], [0.76, 9.21, 42.34], [0.31, 11.62, 42.23], [-1.02, 12.29, 40.25], [2.02, 8.57, 40.29], [0.74, 9.21, 38.29], [0.3, 11.63, 38.29], [-1.01, 12.28, 36.3], [2.05, 8.56, 36.3], [0.74, 9.21, 34.32], [0.3, 11.63, 34.32], [-1.03, 12.28, 32.37], [2.03, 8.57, 32.3], [0.75, 9.18, 30.25], [0.29, 11.59, 30.39], [-1.44, 12.36, 28.9], [2.03, 8.71, 28.18]], "relaxed_positions_A": [[-2.63, 7.89, 6.77], [-5.26, 5.26, 6.86], [-5.25, 7.89, 9.36], [-2.63, 5.26, 9.36], [-2.62, 7.89, 9.3], [-2.63, 7.89, 11.95], [-5.26, 5.26, 11.95], [-5.26, 7.89, 14.58], [-2.63, 5.26, 14.58], [-2.63, 7.89, 14.58], [-2.63, 7.89, 17.21], [-5.26, 5.26, 17.21], [-5.26, 7.89, 19.84], [-2.63, 5.26, 19.84], [-2.63, 7.89, 19.84], [-2.6, 7.82, 22.32], [-5.22, 5.31, 22.32], [-5.47, 7.28, 25.13], [-2.6, 4.42, 26.69], [-2.31, 8.27, 26.59], [-2.63, 13.15, 6.77], [-5.26, 10.52, 6.86], [-5.25, 13.15, 9.36], [-2.63, 10.52, 9.36], [-2.62, 13.15, 9.3], [-2.63, 13.15, 11.95], [-5.26, 10.52, 11.95], [-5.26, 13.15, 14.58], [-2.63, 10.52, 14.58], [-2.63, 13.15, 14.58], [-2.63, 13.15, 17.21], [-5.26, 10.52, 17.21], [-5.26, 13.15, 19.84], [-2.63, 10.52, 19.84], [-2.63, 13.15, 19.84], [-2.73, 13.26, 22.45], [-5.2, 10.4, 22.65], [-4.8, 12.79, 25.82], [-2.36, 10.57, 25.21], [-2.5, 13.04, 24.88], [-7.88, 7.89, 6.77], [5.25, 10.52, 6.86], [0.01, 2.64, 9.36], [-7.89, 5.26, 9.36], [-7.88, 7.89, 9.3], [-7.89, 7.89, 11.95], [0.0, 0.0, 11.95], [0.0, 2.63, 14.58], [-7.89, 5.26, 14.58], [-7.89, 7.89, 14.58], [-7.89, 7.89, 17.21], [0.0, 0.0, 17.21], [0.0, 2.63, 19.84], [-7.89, 5.26, 19.84], [-7.89, 7.89, 19.84], [-7.99, 7.9, 22.55], [5.12, 10.47, 22.42], [-0.06, 2.34, 25.28], [-8.49, 5.03, 25.54], [-7.94, 7.56, 25.06], [2.63, 7.89, 6.77], [-0.0, 5.26, 6.86], [0.01, 7.89, 9.36], [2.62, 5.26, 9.36], [2.63, 7.89, 9.3], [2.63, 7.89, 11.95], [0.0, 5.26, 11.95], [0.0, 7.89, 14.58], [2.63, 5.26, 14.58], [2.63, 7.89, 14.58], [2.63, 7.89, 17.21], [0.0, 5.26, 17.21], [0.0, 7.89, 19.84], [2.63, 5.26, 19.84], [2.63, 7.89, 19.84], [2.71, 7.82, 22.32], [0.05, 5.43, 22.59], [-0.13, 7.42, 25.92], [-7.53, 9.24, 26.73], [-5.62, 15.03, 26.62], [-2.63, 2.63, 6.77], [-0.0, 10.52, 6.86], [-5.25, 2.64, 9.36], [2.62, 10.52, 9.36], [-2.62, 2.63, 9.3], [-2.63, 2.63, 11.95], [0.0, 10.52, 11.95], [-5.26, 2.63, 14.58], [2.63, 10.52, 14.58], [-2.63, 2.63, 14.58], [-2.63, 2.63, 17.21], [0.0, 10.52, 17.21], [-5.26, 2.63, 19.84], [2.63, 10.52, 19.84], [-2.63, 2.63, 19.84], [-2.59, 2.81, 22.49], [0.09, 10.25, 22.64], [-5.31, 2.94, 25.11], [2.66, 10.8, 25.43], [-2.7, 2.71, 24.97], [2.09, 6.34, 43.75], [-5.11, 7.75, 44.44], [-6.27, 8.33, 42.36], [-6.72, 10.75, 42.25], [2.47, 6.16, 40.27], [-5.0, 7.7, 40.3], [-6.28, 8.34, 38.3], [-6.73, 10.75, 38.3], [2.48, 6.15, 36.32], [-4.98, 7.69, 36.32], [-6.28, 8.34, 34.33], [-6.73, 10.75, 34.33], [2.47, 6.17, 32.38], [-4.96, 7.72, 32.37], [-6.25, 8.34, 30.37], [-6.69, 10.76, 30.4], [2.14, 6.5, 29.0], [-5.11, 7.69, 28.34], [-3.17, 8.97, 43.75], [0.15, 5.12, 44.44], [-1.01, 5.7, 42.36], [-1.46, 8.12, 42.25], [-2.79, 8.79, 40.27], [0.26, 5.07, 40.3], [-1.02, 5.71, 38.3], [-1.47, 8.12, 38.3], [-2.78, 8.78, 36.32], [0.28, 5.06, 36.32], [-1.02, 5.71, 34.33], [-1.47, 8.12, 34.33], [-2.74, 8.79, 32.29], [0.27, 5.05, 32.34], [-1.02, 5.79, 30.35], [-1.5, 8.16, 30.24], [-2.85, 8.67, 28.15], [0.26, 5.12, 28.31], [0.34, 2.84, 43.75], [-6.86, 4.25, 44.44], [-8.02, 4.83, 42.36], [-8.47, 7.24, 42.25], [0.72, 2.65, 40.27], [-6.75, 4.2, 40.3], [-8.03, 4.83, 38.3], [-8.48, 7.25, 38.3], [0.73, 2.64, 36.32], [-6.73, 4.18, 36.32], [-8.03, 4.83, 34.33], [-8.48, 7.25, 34.33], [0.71, 2.63, 32.38], [-6.74, 4.19, 32.33], [-8.06, 4.78, 30.3], [-8.43, 7.22, 30.42], [0.31, 2.82, 29.06], [-6.82, 4.17, 28.23], [-4.92, 5.47, 43.75], [-1.6, 1.62, 44.44], [-2.76, 2.2, 42.36], [-3.21, 4.61, 42.25], [-4.54, 5.28, 40.27], [-1.49, 1.57, 40.3], [-2.78, 2.2, 38.3], [-3.22, 4.62, 38.3], [-4.53, 5.27, 36.32], [-1.47, 1.55, 36.32], [-2.78, 2.2, 34.33], [-3.22, 4.62, 34.33], [-4.55, 5.3, 32.4], [-1.49, 1.53, 32.37], [-2.79, 2.2, 30.39], [-3.2, 4.62, 30.43], [-5.01, 5.46, 29.08], [-1.62, 1.71, 28.35], [3.85, 9.85, 43.75], [-3.36, 11.26, 44.44], [-4.51, 11.84, 42.36], [-4.96, 14.25, 42.25], [4.22, 9.66, 40.27], [-3.25, 11.21, 40.3], [-4.53, 11.84, 38.3], [-4.98, 14.26, 38.3], [4.23, 9.65, 36.32], [-3.22, 11.19, 36.32], [-4.53, 11.84, 34.33], [-4.98, 14.26, 34.33], [4.25, 9.63, 32.3], [-3.24, 11.2, 32.34], [-4.49, 11.86, 30.3], [-5.01, 14.27, 30.25], [4.29, 9.84, 28.2], [-3.38, 11.1, 28.28], [-1.41, 12.48, 43.75], [1.9, 8.63, 44.44], [0.74, 9.21, 42.36], [0.29, 11.62, 42.25], [-1.04, 12.29, 40.27], [2.01, 8.58, 40.3], [0.73, 9.22, 38.3], [0.28, 11.63, 38.3], [-1.02, 12.28, 36.32], [2.04, 8.56, 36.32], [0.73, 9.22, 34.33], [0.28, 11.63, 34.33], [-1.04, 12.28, 32.37], [2.01, 8.58, 32.31], [0.73, 9.19, 30.25], [0.28, 11.6, 30.37], [-1.46, 12.38, 28.86], [2.02, 8.71, 28.18]], "largest_force_eV_per_A": 0.026}, "notes_on_the_results": {"warnings": ["The joined cell has rearranged, moving an atom of O in K₃OI by 3.3 Å, and another search could end elsewhere.", "The crystals have begun to react or mix, and the values include that. These atoms have lost at least half of their shortest bonds to their own crystal, and are bonded to the other: 4 K of K₃OI (from O to As) and 1 O of K₃OI (from K to Al)."]}, "run_times": ["structure search with the learned potential PET-MAD and D3 (208 atoms): 478 s on 16 vCPUs (AMD EPYC).", "r²SCAN+rVV10 potentials and edges of a bulk crystal in our DFT code, 2 runs (2 to 5 atoms): 4 to 9 s each on 16 vCPUs (AMD EPYC).", "HSE06 band edges of a bulk crystal in our DFT code, 2 runs (2 to 5 atoms): 6 to 16 s each on 16 vCPUs (AMD EPYC, Intel Xeon).", "r²SCAN+rVV10 relaxation of a slab in our DFT code, 5 runs (100 to 208 atoms): 74 to 1,032 s each on 16 vCPUs (AMD EPYC, Intel Xeon).", "r²SCAN+rVV10 single point of a slab in our DFT code, 5 runs (100 to 208 atoms): 54 to 346 s each on 16 vCPUs (AMD EPYC)."]}